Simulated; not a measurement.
{"formula": "Rb2LiNbTe4", "space_group": "Fddd", "property": "Bader charges", "method": {"name": "r²SCAN+rVV10, with Bader's analysis of the density", "program": "our DFT code", "known_error": "In our tests on over 100 crystals, our DFT code's and VASP's mean charges of an element differed by 0.01 e in the median, and by about 0.3 e at most, in perchlorates, where our DFT code's match a calculation with all the electrons."}, "notes": ["A Bader charge is not an oxidation state: in a salt it's usually smaller, and in an alloy it also counts how the atoms share the space.", "Our own script averages the atoms' charges, and gives any maximum of the density on a bond between two like atoms of a non-metal or metalloid to those atoms.", "The values leave out spin–orbit coupling.", "The remaining notes are on the crystal's structure and ground state.", "Without spin–orbit coupling, a narrow gap in r²SCAN+rVV10 of a compound of Sb, Te, Hg or Tl can be too wide as well as too narrow."], "structure": {"origin_choice": 2, "cell": {"a": 6.432, "b": 14.322, "c": 26.334}, "sites": [["Rb", "16g", 0.125, 0.125, 0.3051], ["Li", "8a", 0.125, 0.125, 0.125], ["Nb", "8b", 0.125, 0.125, 0.625], ["Te", "32h", 0.1116, 0.2701, 0.8178]], "relaxed_in": "r²SCAN+rVV10", "starting_structure": "a guess, made by putting other elements into a known structure and scaling its cell"}, "values": {"mean_charges_e": {"Rb": 0.82, "Li": 0.86, "Nb": 1.32, "Te": -0.96}, "mean_basin_volumes_Å3": {"Rb": 31.6, "Li": 3.8, "Nb": 18.4, "Te": 54.0}}, "ground_state": {"method": "r²SCAN+rVV10", "program": "our DFT code", "energy_above_hull_meV_per_atom": 38, "magnetic_order": "none"}, "run_times": {"this_property": ["Our DFT code, r²SCAN+rVV10 single point with Bader charges (16 atoms, 81 k-points): 16 s on 16 vCPUs (AMD EPYC)."]}}